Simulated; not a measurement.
{"formula": "AgGa5Te8", "space_group": "C2", "property": "Bader charges", "method": {"name": "r²SCAN+rVV10, with Bader's analysis of the density", "program": "our DFT code", "known_error": "In our tests on over 100 crystals, our DFT code's and VASP's mean charges of an element differed by 0.01 e in the median, and by about 0.3 e at most, in perchlorates, where our DFT code's match a calculation with all the electrons."}, "notes": ["Sites are numbered by element in the order of the structure's list, and are given only where an element's atoms differ by 0.05 e or more.", "A Bader charge is not an oxidation state: in a salt it's usually smaller, and in an alloy it also counts how the atoms share the space.", "Our own script averages the atoms' charges, and gives any maximum of the density on a bond between two like atoms of a non-metal or metalloid to those atoms.", "The values leave out spin–orbit coupling.", "The remaining notes are on the crystal's structure and ground state.", "The ground state's two gaps alone don't show whether spin–orbit coupling has inverted the bands.", "r²SCAN+rVV10 puts Cu's and Ag's filled d levels too high, so such a compound's gap is typically 0.6 to 1.1 eV too narrow, and can close.", "With spin–orbit coupling a gap in r²SCAN+rVV10 is usually too narrow, unless the bands are inverted, so it needn't be nearer the real one than the gap without."], "structure": {"cell": {"a": 8.497, "b": 11.877, "c": 8.516, "beta": 90.36}, "sites": [["Ag", "2a", 0, 0, 0], ["Ga", "2a", 0, 0.4835, 0], ["Ga", "2b", 0, 0.01, 0.5], ["Ga", "2b", 0, 0.4949, 0.5], ["Ga", "4c", 0.2358, 0.2465, 0.2515], ["Te", "4c", 0.0073, 0.6277, 0.2477], ["Te", "4c", 0.0265, 0.1368, 0.7435], ["Te", "4c", 0.2435, 0.8669, 0.4822], ["Te", "4c", 0.2477, 0.3569, 0.9876]], "relaxed_in": "r²SCAN+rVV10", "starting_structure": "a guess, made by putting other elements into another crystal's structure, and relaxing or resizing it with learned potentials"}, "values": {"mean_charges_e": {"Ag": 0.09, "Ga": 0.68, "Te": -0.43}, "charges_of_unlike_sites_e": {"Te1": -0.46, "Te2": -0.41, "Te3": -0.45, "Te4": -0.42}, "mean_basin_volumes_Å3": {"Ag": 24.3, "Ga": 18.3, "Te": 39.2}}, "ground_state": {"method": "r²SCAN+rVV10", "program": "our DFT code", "energy_above_hull_meV_per_atom": 0, "magnetic_order": "none"}, "notes_on_the_results": {"notes": ["The remaining notes are on the crystal's structure and ground state.", "An estimate puts this formula's other structure higher. It rests on a stored DFT result in our DFT code's r²SCAN, shifted by a fit to the scale of our DFT code's r²SCAN+rVV10. Only the shift depends on a structure that a learned potential relaxed."]}, "run_times": {"this_property": ["Our DFT code, r²SCAN+rVV10 single point with Bader charges (14 atoms, 5×5×5 k-mesh): 33 s on 16 vCPUs (AMD EPYC)."]}}